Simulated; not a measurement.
{"formula": "Ca2NbN3", "space_group": "Cmce", "property": "effective masses", "method": {"name": "r²SCAN without spin–orbit coupling or phonons, as the bare bands' conductivity masses, averaged over each edge's carriers at 300 K", "program": "The DFT code and BoltzTraP2 26.3.1", "known_error": "In our tests against HSE06 with spin–orbit coupling, r²SCAN's mean masses were 8% off for the electrons of 12 semiconductors and 13% off for the holes of nine, which were mostly too light."}, "notes": ["A carrier's mass is the harmonic mean over directions.", "The distance to the next band is the least at one k-point, among the states within 0.1 eV of the edge.", "The remaining notes are on the crystal's structure and ground state.", "The gap in r²SCAN is typically 20 to 30% too narrow, by our tests."], "caution": "The crystal's structure or ground state is in some doubt; see the notes after the results.", "structure": {"cell": {"a": 5.791, "b": 11.081, "c": 11.605}, "sites": [["Ca", "8f", 0, 0.0357, 0.1482], ["Ca", "8f", 0, 0.1272, 0.5797], ["Nb", "8f", 0, 0.2532, 0.3418], ["N", "8e", 0.25, 0.3243, 0.25], ["N", "8f", 0, 0.0804, 0.3628], ["N", "8f", 0, 0.1586, 0.9807]], "relaxed_in": "r²SCAN", "starting_structure": "a guess, made by putting other elements into a known structure and scaling its cell"}, "values": {"electron_mass_mₑ": 0.61, "electron_masses_by_direction_mₑ": {"along a": 0.35, "along c": 0.66, "along b": 1.9}, "electron_density_of_states_mass_mₑ": 0.71, "effective_density_of_conduction_states_at_300_K_per_cm3": 1.5e+19, "conduction_bottom_at": "Γ", "distance_to_the_next_conduction_band_eV": 0.4, "hole_mass_mₑ": 0.92, "hole_masses_by_direction_mₑ": {"along a": 0.39, "along c": 1.5, "along b": 42}, "hole_density_of_states_mass_mₑ": 2.1, "effective_density_of_valence_states_at_300_K_per_cm3": 7.8e+19, "valence_top_at": "Γ", "distance_to_the_next_valence_band_eV": 0.1}, "ground_state": {"method": "r²SCAN", "program": "dft", "energy_above_hull_meV_per_atom": 108, "magnetic_order": "none"}, "notes_on_the_results": {"notes": ["The remaining notes are on the crystal's structure and ground state.", "The crystal's relaxation moved far from the starting structure.", "The crystal lies 108 meV per atom above another structure of this formula, one from our own calculations in space group Cc."]}, "run_times": {"this_property": ["r²SCAN single point with band energies, 6 runs (24 atoms, 24 k-points): from 7 s (bands at 34 k-points) to 31 s (bands at 320 k-points) on 16 vCPUs (AMD EPYC), summing to 2.1 min.", "BoltzTraP2, band interpolation and Boltzmann transport (24 atoms, 5 bands, 620 irreducible k-points): 11 s on 4 vCPUs (Intel Xeon).", "Together these used 35 vCPU-minutes."]}}